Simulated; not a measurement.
{"material": "P4/mmm TiAl(001) on I4₁/amd HfSiO₄(100)", "family": "metals on semiconductors and insulators", "design": {"substrate": "HfSiO4", "film": "TiAl", "fit": 1}, "method": "One abrupt interface between two stoichiometric slabs in vacuum, at 0 K, with the film strained to the substrate. Indices are on the axes of each space group's standard setting. Each crystal was relaxed beforehand in r²SCAN+rVV10 in VASP. The learned potential PET-MAD ranked its faces and endings, and with D3 chose the arrangement, and but for magnetic metals and some other magnets set the film's thinning and inner displacements and each slab's far face, which DFT holds as they are. r²SCAN+rVV10 in our DFT code (PAW, 480 eV, dipole correction) relaxed up to 6 Å on each side of the interface, and the same atoms of each slab alone, for up to three pairs of endings. The values are those of the pair with the highest work of separation less the cost of its two cuts, which is the potential's less what the bare slabs gain in DFT. Band edges are those of the unstrained bulk crystals in HSE06, plus any spin–orbit shift from r²SCAN in VASP, lined up by the atoms' potentials in each slab's middle, and followed to the interface along any field there.", "check_against_measurements": {"summary": "The barriers were compared with published measurements on 249 pairs, whatever face was measured and with a pair's two barriers related by its measured gap, and were 0.45 eV off for electrons and 0.53 for holes (root mean square), with the largest misses on wide gaps. Their differences between two substrates under one metal beat predicting none, though for electrons only narrowly without the gaps of over 5 eV, but those between two metals on one substrate didn't: they were 0.44 eV off against 0.38, though 70% of those measured at 0.2 eV or more had the right sign. The works were compared with those of 62 pairs, mostly from liquid drops on ceramics or glass and then raised by 28% (the median by which the solid metals' calculated surface energies exceed their liquids' measured surface tensions), and were 0.76 J/m² too high on average, most of all on nitrides, SiC and diamond, and their differences were worse than predicting none (1.04 against 0.54 J/m²). The dipole is unchecked. Where two metals' barriers were calculated to differ by 0.65 eV or more, the measured difference was typically a third of that, so a ranking of metals is the calculation's, and may not hold in real contacts. The 25 electron barriers that were calculated at 0.6 eV or less, with 1.5 eV or more for holes, were 0.5 eV too low on average. About a fifth of the library was added after this comparison: most of its magnets, ordered alloys and semimetals, every crystal of over 24 atoms, and those with Pr, Nd or a noble gas. Eleven electron barriers with those metals, seven of them Cr's, were then 0.77 eV off, or 0.43 without Cr on BN, which was 2.2 eV too low. Three more were stopped unfinished.", "properties": {"electron barrier": {"bar": "missed, with an error in a change of substrate of 0.63 eV, against a bar of 0.40 and 1.31 for predicting no change", "least_change_taken_as_resolved": "0.65 eV"}, "hole barrier": {"bar": "missed, with an error in a change of substrate of 0.80 eV, against a bar of 0.40 and 1.71 for predicting no change", "least_change_taken_as_resolved": "0.8 eV"}}, "failed": {"a barrier's change between two metals on one substrate": "an error of 0.44 eV, against a bar of 0.40 and 0.38 for predicting no change", "work of separation": "an error in a change of 1.04 J/m², against a bar of 0.45 and 0.54 for predicting no change"}}, "known_limit": "Against measurements of liquid metals on crystals with a gap, this method's works of separation did worse than predicting no change. They are those of ideal, clean faces, and can be many times the measured ones, above all on diamond, SiC and nitrides.", "warnings": ["Nothing tests how far the two crystals would react in time, or whether this interface could be grown. Other faces, endings or oxygen contents can give very different values."], "substrate": {"formula": "HfSiO4", "space_group": "I4_1/amd", "lattice_lengths_A": [6.557, 6.557, 5.963], "face": "(100)", "cells_in_the_ending": 1, "outer_planes_before_relaxing": "O₂, Hf₂Si₂O₄ at 1.2 Å, O₂ at 2.4 Å", "on_the_relaxed_bare_face": "each element's outermost atom lies at a depth of 0.0 Å for O, 1.1 Å for Si and 1.2 Å for Hf", "hse06_gap_eV": 7.29, "r2scan_rvv10_gap_without_spin_orbit_coupling_eV": 6.06, "spin_orbit_coupling_included": true, "bare_ionisation_energy_eV": 9.15, "bare_electron_affinity_eV": 1.86}, "film": {"formula": "TiAl", "space_group": "P4/mmm", "lattice_lengths_A": [2.806, 2.806, 4.061], "face": "(001)", "cells_in_the_ending": 1, "outer_planes_before_relaxing": "Ti, Al at 2.0 Å", "on_the_relaxed_bare_face": "each element's outermost atom lies at a depth of 0.0 Å for Ti and 2.0 Å for Al", "note": "The lattice lengths are the unstrained crystal's, and the bare levels the strained film's.", "bare_work_function_eV": 4.65}, "fit": "5 cells of TiAl(001) on 1 of HfSiO₄(100), with [2-10] along [001], in 39.1 Å² and 102 atoms; the film is strained by +4.5% and −5.0% in the plane and +0.3% along its normal", "values": {"electron_barrier_eV": 2.28, "hole_barrier_eV": 5.01, "work_of_separation_J_per_m2": 2.12, "shortest_distance_across_A": 1.93, "interface_dipole_eV": 0.51}, "standard_errors": {}, "definitions": {"electron_barrier_eV": "The substrate's conduction edge less the Fermi level.", "hole_barrier_eV": "The Fermi level less the substrate's valence edge.", "work_of_separation_J_per_m2": "The energy to part the interface into two relaxed slabs, with the film still strained.", "shortest_distance_across_A": "The shortest distance between an atom of the substrate and one of the film.", "interface_dipole_eV": "How far joining raises the film's levels against the substrate's, from where a common vacuum level puts them."}, "search": ["the learned potential PET-MAD, with D3's dispersion, relaxed 32 placings of 2 pairs of endings, and has a work of separation of 2.15 J/m² for this one", "HfSiO₄ ends, before relaxing and in one cell of its face, in O₂, Hf₂Si₂O₄ at 1.2 Å, O₂ at 2.4 Å", "TiAl ends, before relaxing and in one cell of its face, in Ti, Al at 2.0 Å"], "other_endings": ["in the same DFT with TiAl ending in Al, Ti at 2.0 Å, which ranks 0.77 J/m² behind: electron barrier 2.08 eV, hole barrier 5.21 eV, dipole +0.25 eV and work of separation 1.39 J/m², with a bare work function of 4.19 eV for TiAl and Al–O nearest across (its joined cell's furthest atom, of Al, moved 0.20 Å)"], "bonding": "shortest distance across 1.93 Å (Ti–O, the film's atom first); contacts within 1.17 times their covalent radii and 0.7 Å of both atoms' shortest: Ti–O 10.2 per nm² at 1.93–2.52 Å, Ti–Hf 5.1 per nm² at 3.55 Å", "structure": {"cell_A": [[5.963, 0.0, 0.0], [0.0, 6.557, 0.0], [0.0, 0.0, 44.8]], "symbols": "O O Hf Hf Si Si O O O O O O O O Hf Hf Si Si O O O O O O O O Hf Hf Si Si O O O O O O O O Hf Hf Si Si O O O O O O O O Hf Hf Si Si O O O O O O O O Hf Hf Si Si O O O O O O Al Ti Al Ti Al Ti Al Ti Al Ti Al Ti Al Ti Al Ti Al Ti Al Ti Al Ti Al Ti Al Ti Al Ti Al Ti", "substrate_atoms": 72, "positions_from_the_learned_potential_A": [[4.72, 3.28, 7.16], [5.71, 0.0, 7.16], [1.42, 6.56, 8.39], [3.05, 3.28, 8.39], [5.93, 3.28, 8.21], [4.51, 6.55, 8.21], [1.11, 2.09, 8.21], [3.36, 1.18, 8.21], [1.11, 4.46, 8.21], [3.36, 5.37, 8.21], [5.49, 6.56, 9.56], [4.95, 3.28, 9.56], [1.88, 6.56, 10.41], [2.59, 3.28, 10.41], [4.49, 3.28, 11.61], [5.94, 6.56, 11.61], [2.97, 6.56, 11.62], [1.5, 3.28, 11.62], [4.04, 5.34, 11.62], [0.43, 4.49, 11.62], [4.04, 1.21, 11.62], [0.43, 2.06, 11.62], [2.57, 3.28, 12.84], [1.9, 6.56, 12.84], [4.89, 3.28, 13.69], [5.55, 6.56, 13.69], [1.49, 6.56, 14.9], [2.98, 3.28, 14.9], [0.0, 3.28, 14.9], [4.47, 6.56, 14.9], [1.08, 2.07, 14.9], [3.4, 1.21, 14.9], [1.08, 4.49, 14.9], [3.4, 5.34, 14.9], [5.55, 0.0, 16.11], [4.89, 3.28, 16.11], [1.9, 6.56, 16.97], [2.57, 3.28, 16.97], [4.47, 3.28, 18.18], [0.0, 6.56, 18.18], [2.98, 6.56, 18.18], [1.49, 3.28, 18.18], [4.06, 5.34, 18.18], [0.41, 4.49, 18.18], [4.06, 1.21, 18.18], [0.41, 2.07, 18.18], [2.57, 3.28, 19.39], [1.9, 6.56, 19.39], [4.89, 3.28, 20.24], [5.55, 6.56, 20.24], [1.49, 0.02, 21.41], [2.98, 3.27, 21.41], [5.96, 3.27, 21.45], [4.48, 0.01, 21.45], [1.08, 2.08, 21.41], [3.39, 1.2, 21.41], [1.05, 4.5, 21.52], [3.42, 5.34, 21.52], [5.52, 0.11, 22.7], [4.92, 3.17, 22.7], [1.92, 0.16, 23.51], [2.55, 3.13, 23.5], [4.46, 3.3, 24.75], [0.01, 6.55, 24.76], [2.99, 6.53, 24.69], [1.48, 3.31, 24.69], [4.06, 5.34, 24.56], [0.41, 4.5, 24.57], [4.04, 1.17, 25.1], [0.43, 2.11, 25.09], [2.58, 3.43, 25.86], [1.89, 6.41, 25.87], [5.82, 0.33, 37.64], [0.45, 2.3, 35.69], [5.82, 0.33, 33.65], [0.46, 2.3, 31.66], [5.77, 0.4, 29.62], [0.38, 2.3, 27.49], [1.05, 4.27, 37.64], [1.64, 6.23, 35.69], [1.05, 4.27, 33.65], [1.64, 6.24, 31.61], [1.05, 4.21, 29.63], [1.57, 6.21, 27.74], [3.43, 5.58, 37.64], [4.03, 0.99, 35.69], [3.43, 5.58, 33.65], [4.02, 0.99, 31.66], [3.43, 5.64, 29.63], [4.1, 0.98, 27.48], [4.62, 2.95, 37.64], [5.22, 4.92, 35.69], [4.62, 2.96, 33.65], [5.22, 4.92, 31.61], [4.66, 2.89, 29.62], [5.22, 4.92, 27.76], [2.24, 1.64, 37.64], [2.84, 3.61, 35.69], [2.24, 1.64, 33.65], [2.84, 3.6, 31.61], [2.24, 1.64, 29.57], [2.9, 3.64, 27.74]], "relaxed_positions_A": [[4.72, 3.28, 7.16], [5.71, 0.0, 7.16], [1.42, 6.56, 8.39], [3.05, 3.28, 8.39], [5.93, 3.28, 8.21], [4.51, 6.55, 8.21], [1.11, 2.09, 8.21], [3.36, 1.18, 8.21], [1.11, 4.46, 8.21], [3.36, 5.37, 8.21], [5.49, 6.56, 9.56], [4.95, 3.28, 9.56], [1.88, 6.56, 10.41], [2.59, 3.28, 10.41], [4.49, 3.28, 11.61], [5.94, 6.56, 11.61], [2.97, 6.56, 11.62], [1.5, 3.28, 11.62], [4.04, 5.34, 11.62], [0.43, 4.49, 11.62], [4.04, 1.21, 11.62], [0.43, 2.06, 11.62], [2.57, 3.28, 12.84], [1.9, 6.56, 12.84], [4.89, 3.28, 13.69], [5.55, 6.56, 13.69], [1.49, 6.56, 14.9], [2.98, 3.28, 14.9], [0.0, 3.28, 14.9], [4.47, 6.56, 14.9], [1.08, 2.07, 14.9], [3.4, 1.21, 14.9], [1.08, 4.49, 14.9], [3.4, 5.34, 14.9], [5.55, 0.0, 16.11], [4.89, 3.28, 16.11], [1.9, 6.56, 16.97], [2.57, 3.28, 16.97], [4.47, 3.28, 18.18], [0.0, 6.56, 18.18], [2.98, 6.56, 18.18], [1.49, 3.28, 18.18], [4.06, 5.34, 18.18], [0.41, 4.49, 18.18], [4.06, 1.21, 18.18], [0.41, 2.07, 18.18], [2.57, 3.28, 19.39], [1.9, 6.56, 19.39], [4.89, 3.28, 20.24], [5.55, 6.56, 20.24], [1.49, 0.02, 21.45], [2.99, 3.26, 21.45], [5.96, 3.27, 21.46], [4.47, 0.01, 21.46], [1.09, 2.08, 21.4], [3.39, 1.2, 21.4], [1.06, 4.5, 21.49], [3.41, 5.33, 21.49], [5.53, 0.11, 22.69], [4.9, 3.17, 22.69], [1.92, 0.17, 23.5], [2.55, 3.11, 23.5], [4.46, 3.32, 24.79], [0.01, 6.52, 24.79], [2.99, 6.54, 24.7], [1.49, 3.3, 24.7], [4.05, 5.35, 24.49], [0.42, 4.49, 24.49], [4.04, 1.18, 25.09], [0.43, 2.1, 25.09], [2.6, 3.46, 25.86], [1.87, 6.37, 25.86], [5.82, 0.33, 37.73], [0.45, 2.3, 35.78], [5.82, 0.33, 33.73], [0.46, 2.29, 31.72], [5.79, 0.38, 29.68], [0.35, 2.36, 27.6], [1.05, 4.26, 37.73], [1.64, 6.23, 35.78], [1.04, 4.26, 33.73], [1.64, 6.24, 31.68], [1.05, 4.23, 29.69], [1.58, 6.23, 27.76], [3.43, 5.57, 37.73], [4.03, 0.98, 35.78], [3.43, 5.58, 33.73], [4.02, 0.99, 31.72], [3.42, 5.61, 29.69], [4.12, 0.93, 27.6], [4.62, 2.95, 37.73], [5.22, 4.92, 35.78], [4.62, 2.95, 33.73], [5.22, 4.92, 31.69], [4.65, 2.9, 29.68], [5.22, 4.92, 27.86], [2.24, 1.64, 37.73], [2.83, 3.61, 35.78], [2.24, 1.64, 33.73], [2.84, 3.6, 31.68], [2.24, 1.64, 29.62], [2.89, 3.61, 27.76]], "largest_force_eV_per_A": 0.045}, "run_times": ["structure search with the learned potential PET-MAD and D3 (102 atoms): 233 s on 16 vCPUs (Intel Xeon).", "r²SCAN+rVV10 potentials and edges of a bulk crystal in our DFT code (12 atoms): 7 s on 16 vCPUs (AMD EPYC).", "HSE06 band edges of a bulk crystal in our DFT code (12 atoms): 29 s on 16 vCPUs (Intel Xeon).", "r²SCAN+rVV10 relaxation of a slab in our DFT code, 5 runs (30 to 102 atoms): 17 to 713 s each on 16 vCPUs (AMD EPYC, Intel Xeon).", "r²SCAN+rVV10 single point of a slab in our DFT code, 5 runs (30 to 102 atoms): 24 to 332 s each on 16 vCPUs (Intel Xeon)."]}